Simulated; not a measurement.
{"material": "Pa-3 PtP₂(110) on P-4m2 HgCdTe₂(100) [zincblende (110)]", "family": "junctions of semiconductors and insulators", "design": {"substrate": "HgCdTe2", "film": "PtP2", "fit": 1}, "method": "One abrupt interface between two stoichiometric slabs in vacuum, at 0 K, with the film strained to the substrate. Indices are on the axes of each space group's standard setting. Each crystal was relaxed beforehand in r²SCAN+rVV10 in VASP. The learned potential PET-MAD ranked its faces and endings, and with D3 chose the arrangement, and but for magnetic metals and some other magnets set the film's thinning and inner displacements and each slab's far face, which DFT holds as they are. r²SCAN+rVV10 in our DFT code (PAW, 480 eV, dipole correction) relaxed up to 6 Å on each side of the interface, and the same atoms of each slab alone, for up to three pairs of endings. The values are those of the pair with the highest work of separation less the cost of its two cuts, which is the potential's less what the bare slabs gain in DFT. Band edges are those of the unstrained bulk crystals in HSE06, plus any spin–orbit shift from r²SCAN in VASP, lined up by the atoms' potentials in each slab's middle, and followed to the interface along any field there.", "check_against_measurements": {"summary": "The valence offsets were compared with published measurements on 103 pairs, whatever face was measured, and the conduction offsets on 40, many of them derived from measured gaps. They were 0.91 and 0.93 eV off (root mean square). Half of the valence offsets were within 0.38 eV, but 19 missed by over 1 eV, and the worst by 3.9 eV. Sorted afterwards, those with a face that is said to be made neutral by a partly filled plane, or with a warning of a field, did no better than predicting no change, and those with a gap of over 6 eV were about 1.2 eV off. The work and the dipole are unchecked. About a fifth of the library was added after this comparison: most of its magnets, ordered alloys and semimetals, every crystal of over 24 atoms, and those with Pr, Nd or a noble gas.", "properties": {"valence offset": {"bar": "missed, with a mean error in a change of 0.92 eV, against a bar of 0.35 and 1.76 for predicting no change", "least_change_taken_as_resolved": "0.95 eV"}, "conduction offset": {"bar": "missed, with a mean error in a change of 0.70 eV, against a bar of 0.35 and 1.42 for predicting no change", "least_change_taken_as_resolved": "0.95 eV"}}}, "warnings": ["Spin–orbit coupling may close or invert HgCdTe₂'s gap, which these edges don't allow for, so they may be out by a few tenths of an eV.", "Under this face, HgCdTe₂'s ordered cell has planes with unlike shares of Hg and Cd, where a random alloy's are alike. So its bare levels and the values belong to this ordering and ending, and needn't be the alloy's.", "HgCdTe₂ is a small ordered cell, which stands for a crystal whose mixed atoms are usually disordered. Its gap and band edges may differ from a random one's by a few tenths of an eV.", "Nothing tests how far the two crystals would react in time, or whether this interface could be grown. Other faces, endings or oxygen contents can give very different values."], "caution": "Some of these results are doubtful; see the notes after them.", "substrate": {"formula": "HgCdTe2", "space_group": "P-4m2", "lattice_lengths_A": [4.609, 4.609, 6.555], "face": "(100)", "cells_in_the_ending": 1, "outer_planes_before_relaxing": "CdTe, HgTe at 2.3 Å", "on_the_relaxed_bare_face": "each element's outermost atom lies at a depth of 0.0 Å for Te, 0.8 Å for Cd and 2.4 Å for Hg", "hse06_gap_eV": 0.43, "r2scan_rvv10_gap_without_spin_orbit_coupling_eV": 0.29, "spin_orbit_coupling_included": true, "bare_ionisation_energy_eV": 5.1, "bare_electron_affinity_eV": 4.66}, "film": {"formula": "PtP2", "space_group": "Pa-3", "lattice_lengths_A": [5.713, 5.713, 5.713], "face": "(110)", "cells_in_the_ending": 1, "outer_planes_before_relaxing": "P, Pt₂P₂ at 0.9 Å, P₂ at 1.9 Å, Pt₂P₂ at 2.9 Å (the cut goes through a plane of P₂, and leaves it partly filled, with P)", "on_the_relaxed_bare_face": "each element's outermost atom lies at a depth of 0.0 Å for P and 1.1 Å for Pt", "note": "The lattice lengths are the unstrained crystal's, and the bare levels the strained film's.", "hse06_gap_eV": 1.76, "r2scan_rvv10_gap_without_spin_orbit_coupling_eV": 1.41, "spin_orbit_coupling_included": true, "bare_ionisation_energy_eV": 5.84, "bare_electron_affinity_eV": 4.08}, "fit": "2 cells of PtP₂(110) on 3 of HgCdTe₂(100), with [1-10] along [011], in 90.6 Å² and 192 atoms; the film is strained by −0.6% and −1.2% in the plane and +0.7% along its normal", "values": {"valence_offset_eV": -0.07, "conduction_offset_eV": 1.25, "work_of_separation_J_per_m2": 0.88, "shortest_distance_across_A": 2.47, "interface_dipole_eV": 0.67, "alignment": "between types I and II, as the two valence edges are nearly level"}, "standard_errors": {"work_of_separation_J_per_m2": 0.04, "valence_offset_eV": 0.01, "conduction_offset_eV": 0.01, "interface_dipole_eV": 0.04, "shortest_distance_across_A": 0.01}, "definitions": {"valence_offset_eV": "The film's valence edge less the substrate's.", "conduction_offset_eV": "The film's conduction edge less the substrate's.", "work_of_separation_J_per_m2": "The energy to part the interface into two relaxed slabs, with the film still strained.", "shortest_distance_across_A": "The shortest distance between an atom of the substrate and one of the film.", "interface_dipole_eV": "How far joining raises the film's levels against the substrate's, from where a common vacuum level puts them.", "standard_errors": "Rough allowances for tied endings, a field in a slab, charge in r²SCAN's bands or a semimetal's gap on the k-mesh. They aren't statistical, and leave out the method's own error."}, "search": ["the learned potential PET-MAD, with D3's dispersion, relaxed 32 placings of 2 pairs of endings, and has a work of separation of 0.95 J/m² for this one", "HgCdTe₂ ends, before relaxing and in one cell of its face, in CdTe, HgTe at 2.3 Å", "PtP₂ ends, before relaxing and in one cell of its face, in P, Pt₂P₂ at 0.9 Å, P₂ at 1.9 Å, Pt₂P₂ at 2.9 Å (the cut goes through a plane of P₂, and leaves it partly filled, with P)", "HgCdTe₂'s indices are on its ordered cell's axes, and its (100) is the (110) face of its parent zincblende"], "other_endings": ["in the same DFT with HgCdTe₂ ending in HgTe, CdTe at 2.3 Å, which ranks 0.08 J/m² behind: valence offset −0.04 eV, conduction offset +1.28 eV, dipole +0.59 eV and work of separation 0.80 J/m², with a bare ionisation energy of 5.21 eV for HgCdTe₂ and P–Te nearest across (its joined cell's furthest atom, of Hg, moved 1.35 Å; less sure, for states deep in a bare slab's gap, a rearranged joined cell and the start of a reaction or of mixing)", "another pair of endings ties with the first, in this ranking or in the potential's alone, so its values could have come first"], "bonding": "shortest distance across 2.47 Å (P–Te, the film's atom first); contacts within 1.17 times their covalent radii and 0.7 Å of both atoms' shortest: P–Te 2.2 per nm² at 2.47–2.56 Å, P–Cd 5.5 per nm² at 2.54–2.84 Å, Pt–Te 3.3 per nm² at 2.66–2.72 Å, Pt–Cd 2.2 per nm² at 2.79–2.83 Å", "structure": {"cell_A": [[4.609, 6.555, 0.0], [-9.218, 6.555, 0.0], [0.0, 0.0, 57.6]], "symbols": "Hg Te Cd Te Hg Te Cd Te Hg Te Cd Te Hg Te Cd Te Hg Te Cd Te Hg Te Cd Te Hg Te Cd Te Hg Te Cd Te Hg Te Cd Te Hg Te Cd Te Hg Te Cd Te Hg Te Cd Te Hg Te Cd Te Hg Te Cd Te Hg Te Cd Te P Pt Pt P P P P Pt Pt P P P P Pt Pt P P P P Pt Pt P P P P Pt Pt P P P P Pt Pt P P P P Pt Pt P P P P Pt Pt P P P P Pt Pt P P P P Pt Pt P P P P Pt Pt P P P P Pt Pt P P P P Pt Pt P P P P Pt Pt P P P P Pt Pt P P P P Pt Pt P P P P Pt Pt P P P P Pt Pt P P P P Pt Pt P P P P Pt Pt P P P P Pt Pt P P P P Pt Pt P P P", "substrate_atoms": 60, "positions_from_the_learned_potential_A": [[-4.61, 6.11, 7.47], [-2.31, 11.33, 6.67], [-2.3, 9.91, 9.12], [-4.61, 8.26, 9.22], [-4.61, 6.56, 11.5], [-2.3, 11.46, 11.5], [-2.3, 9.83, 13.8], [-4.61, 8.2, 13.8], [-4.61, 6.56, 16.11], [-2.3, 11.46, 16.11], [-2.3, 9.83, 18.41], [-4.61, 8.2, 18.41], [-4.61, 6.56, 20.72], [-2.3, 11.46, 20.72], [-2.3, 9.83, 23.02], [-4.61, 8.2, 23.02], [-4.42, 6.04, 24.75], [-7.09, 5.25, 24.91], [-6.3, 4.61, 27.44], [-4.31, 8.34, 27.64], [-4.61, 12.66, 7.47], [2.3, 4.78, 6.67], [2.31, 3.36, 9.12], [0.0, 1.7, 9.22], [0.0, 0.0, 11.5], [2.3, 4.91, 11.5], [2.3, 3.28, 13.8], [-0.0, 1.65, 13.8], [0.0, 0.0, 16.11], [2.3, 4.91, 16.11], [2.3, 3.28, 18.41], [-0.0, 1.65, 18.41], [0.0, 0.0, 20.72], [2.3, 4.91, 20.72], [2.3, 3.28, 23.02], [-0.0, 1.65, 23.02], [-0.33, 0.43, 25.52], [2.24, 4.91, 25.35], [2.41, 3.6, 27.79], [-8.57, 6.5, 28.14], [-0.0, 6.11, 7.47], [-2.31, 4.78, 6.67], [-2.3, 3.36, 9.12], [0.0, 8.26, 9.22], [0.0, 6.56, 11.5], [-2.3, 4.91, 11.5], [-2.3, 3.28, 13.8], [0.0, 8.2, 13.8], [0.0, 6.56, 16.11], [-2.3, 4.91, 16.11], [-2.3, 3.28, 18.41], [0.0, 8.2, 18.41], [0.0, 6.56, 20.72], [-2.3, 4.91, 20.72], [-2.3, 3.28, 23.02], [0.0, 8.2, 23.02], [-0.18, 6.43, 25.24], [-2.27, 4.62, 25.57], [-2.29, 2.27, 27.85], [-0.33, 8.55, 27.2], [1.4, 7.79, 50.93], [-7.86, 8.27, 49.91], [-5.28, 11.7, 49.94], [0.07, 3.62, 50.19], [-2.04, 2.96, 49.96], [2.0, 6.36, 49.29], [-1.49, 6.35, 49.11], [-2.02, 1.73, 47.91], [0.25, 5.02, 48.15], [0.31, 8.87, 47.94], [0.25, 1.18, 48.0], [2.09, 3.75, 47.26], [-1.36, 3.77, 46.91], [-5.49, 11.56, 46.0], [-7.78, 8.32, 46.02], [2.43, 6.99, 45.97], [0.4, 6.27, 46.04], [-0.37, 3.03, 45.12], [-3.82, 3.03, 44.87], [0.28, 5.03, 43.98], [-2.02, 1.75, 43.98], [-2.03, 5.58, 43.98], [2.6, 4.47, 43.98], [-0.22, 0.47, 43.09], [0.93, 7.02, 42.84], [-7.79, 8.31, 41.95], [-5.48, 11.58, 41.95], [0.14, 3.76, 41.95], [-1.89, 3.02, 41.95], [1.93, 6.31, 41.06], [-1.52, 6.31, 40.81], [-2.02, 1.75, 39.92], [0.28, 5.02, 39.92], [0.27, 8.86, 39.91], [0.29, 1.19, 39.91], [2.08, 3.74, 39.02], [-1.38, 3.74, 38.77], [-5.48, 11.58, 37.88], [-7.78, 8.3, 37.88], [2.45, 7.04, 37.88], [0.42, 6.3, 37.88], [-0.37, 3.03, 36.99], [-3.82, 3.03, 36.74], [0.28, 5.03, 35.85], [-2.02, 1.75, 35.85], [-2.03, 5.58, 35.85], [2.6, 4.47, 35.85], [-0.22, 0.47, 34.96], [0.93, 7.02, 34.71], [-7.78, 8.3, 33.82], [-5.47, 11.58, 33.83], [0.14, 3.74, 33.85], [-1.89, 3.01, 33.82], [1.95, 6.31, 32.94], [-1.5, 6.29, 32.72], [-2.02, 1.73, 31.79], [0.29, 5.02, 31.86], [0.27, 8.81, 31.75], [0.28, 1.21, 31.78], [2.09, 3.79, 30.95], [-1.37, 3.77, 30.65], [-5.51, 11.58, 29.8], [-7.85, 8.47, 29.77], [2.38, 6.95, 29.74], [0.36, 6.17, 29.78], [-0.24, 3.4, 28.81], [-3.21, 11.07, 50.93], [-3.25, 4.99, 49.91], [-0.67, 8.42, 49.94], [-4.54, 6.9, 50.19], [-6.65, 6.24, 49.96], [-2.6, 9.63, 49.29], [-6.1, 9.62, 49.11], [-6.63, 5.01, 47.91], [-4.35, 8.3, 48.15], [-4.3, 12.15, 47.94], [-4.36, 4.46, 48.0], [-2.52, 7.03, 47.26], [-5.97, 7.05, 46.91], [-0.89, 8.29, 46.0], [-3.17, 5.04, 46.02], [-2.18, 10.27, 45.97], [-4.21, 9.54, 46.04], [-4.98, 6.31, 45.12], [-8.43, 6.31, 44.87], [-4.33, 8.3, 43.98], [-6.63, 5.02, 43.98], [-6.64, 8.86, 43.98], [-2.01, 7.75, 43.98], [-4.83, 3.74, 43.09], [-3.68, 10.3, 42.84], [-3.18, 5.03, 41.95], [-0.87, 8.3, 41.95], [-4.47, 7.04, 41.95], [-6.5, 6.3, 41.95], [-2.67, 9.59, 41.06], [-6.13, 9.59, 40.81], [-6.63, 5.03, 39.92], [-4.33, 8.3, 39.92], [-4.34, 12.14, 39.91], [-4.32, 4.47, 39.91], [-2.53, 7.02, 39.02], [-5.98, 7.02, 38.77], [-0.87, 8.31, 37.88], [-3.18, 5.03, 37.88], [-2.16, 10.31, 37.88], [-4.19, 9.57, 37.88], [-4.98, 6.31, 36.99], [-8.43, 6.31, 36.74], [-4.33, 8.3, 35.85], [-6.63, 5.02, 35.85], [-6.64, 8.86, 35.85], [-2.01, 7.75, 35.85], [-4.83, 3.74, 34.96], [-3.68, 10.3, 34.71], [-3.18, 5.02, 33.83], [-0.87, 8.31, 33.82], [-4.47, 7.03, 33.81], [-6.5, 6.29, 33.8], [-2.67, 9.59, 32.92], [-6.12, 9.58, 32.7], [-6.62, 5.02, 31.75], [-4.33, 8.3, 31.77], [-4.32, 12.16, 31.78], [-4.33, 4.43, 31.79], [-2.51, 7.05, 30.96], [-6.03, 7.06, 30.53], [-0.88, 8.16, 29.82], [-3.13, 5.11, 29.92], [-2.07, 10.19, 29.78], [-4.15, 9.66, 29.82], [-4.85, 6.23, 28.84]], "relaxed_positions_A": [[-4.61, 6.11, 7.47], [-2.31, 11.33, 6.67], [-2.3, 9.91, 9.12], [-4.61, 8.26, 9.22], [-4.61, 6.56, 11.5], [-2.3, 11.46, 11.5], [-2.3, 9.83, 13.8], [-4.61, 8.2, 13.8], [-4.61, 6.56, 16.11], [-2.3, 11.46, 16.11], [-2.3, 9.83, 18.41], [-4.61, 8.2, 18.41], [-4.61, 6.56, 20.72], [-2.3, 11.46, 20.72], [-2.3, 9.83, 23.02], [-4.61, 8.2, 23.02], [-4.47, 5.98, 24.7], [-7.14, 5.27, 24.88], [-6.31, 4.62, 27.41], [-4.32, 8.34, 27.64], [-4.61, 12.66, 7.47], [2.3, 4.78, 6.67], [2.31, 3.36, 9.12], [0.0, 1.7, 9.22], [0.0, 0.0, 11.5], [2.3, 4.91, 11.5], [2.3, 3.28, 13.8], [0.0, 1.65, 13.8], [0.0, 0.0, 16.11], [2.3, 4.91, 16.11], [2.3, 3.28, 18.41], [0.0, 1.65, 18.41], [0.0, 0.0, 20.72], [2.3, 4.91, 20.72], [2.3, 3.28, 23.02], [0.0, 1.65, 23.02], [-0.41, 0.49, 25.58], [2.2, 4.93, 25.32], [2.37, 3.63, 27.78], [-8.56, 6.47, 28.17], [-0.0, 6.11, 7.47], [-2.31, 4.78, 6.67], [-2.3, 3.36, 9.12], [0.0, 8.26, 9.22], [0.0, 6.56, 11.5], [-2.3, 4.91, 11.5], [-2.3, 3.28, 13.8], [0.0, 8.2, 13.8], [0.0, 6.56, 16.11], [-2.3, 4.91, 16.11], [-2.3, 3.28, 18.41], [0.0, 8.2, 18.41], [0.0, 6.56, 20.72], [-2.3, 4.91, 20.72], [-2.3, 3.28, 23.02], [0.0, 8.2, 23.02], [-0.25, 6.46, 25.28], [-2.3, 4.62, 25.56], [-2.16, 2.0, 27.73], [-0.27, 8.58, 27.18], [1.41, 7.8, 50.94], [-7.85, 8.27, 49.92], [-5.26, 11.7, 49.95], [0.08, 3.62, 50.21], [-2.03, 2.97, 49.97], [2.02, 6.36, 49.3], [-1.48, 6.35, 49.13], [-2.01, 1.74, 47.92], [0.27, 5.03, 48.17], [0.32, 8.87, 47.95], [0.26, 1.19, 48.02], [2.1, 3.75, 47.27], [-1.34, 3.77, 46.92], [-5.48, 11.57, 46.02], [-7.76, 8.32, 46.04], [2.44, 7.0, 45.98], [0.41, 6.27, 46.06], [-0.36, 3.04, 45.14], [-3.81, 3.04, 44.89], [0.3, 5.03, 44.0], [-2.01, 1.75, 44.0], [-2.02, 5.59, 43.99], [2.61, 4.48, 44.0], [-0.21, 0.47, 43.1], [0.94, 7.03, 42.85], [-7.77, 8.31, 41.96], [-5.47, 11.59, 41.96], [0.16, 3.76, 41.96], [-1.87, 3.02, 41.96], [1.95, 6.31, 41.07], [-1.51, 6.31, 40.82], [-2.01, 1.75, 39.93], [0.3, 5.03, 39.93], [0.28, 8.87, 39.93], [0.31, 1.2, 39.93], [2.1, 3.75, 39.04], [-1.36, 3.75, 38.79], [-5.47, 11.59, 37.89], [-7.77, 8.31, 37.89], [2.46, 7.04, 37.9], [0.43, 6.3, 37.9], [-0.36, 3.04, 37.0], [-3.81, 3.04, 36.75], [0.3, 5.03, 35.86], [-2.01, 1.75, 35.86], [-2.02, 5.59, 35.86], [2.61, 4.48, 35.86], [-0.21, 0.47, 34.97], [0.94, 7.03, 34.72], [-7.77, 8.31, 33.84], [-5.46, 11.59, 33.83], [0.16, 3.75, 33.86], [-1.87, 3.01, 33.84], [1.96, 6.31, 32.95], [-1.5, 6.31, 32.7], [-2.02, 1.73, 31.8], [0.29, 5.03, 31.85], [0.29, 8.82, 31.75], [0.29, 1.21, 31.8], [2.08, 3.78, 30.95], [-1.36, 3.77, 30.66], [-5.52, 11.56, 29.8], [-7.87, 8.46, 29.79], [2.39, 6.95, 29.78], [0.4, 6.18, 29.76], [-0.27, 3.32, 28.8], [-3.2, 11.08, 50.94], [-3.24, 4.99, 49.92], [-0.66, 8.43, 49.95], [-4.52, 6.9, 50.21], [-6.64, 6.24, 49.97], [-2.59, 9.64, 49.3], [-6.09, 9.63, 49.13], [-6.61, 5.01, 47.92], [-4.34, 8.31, 48.17], [-4.29, 12.15, 47.95], [-4.35, 4.47, 48.02], [-2.51, 7.03, 47.27], [-5.95, 7.05, 46.92], [-0.87, 8.29, 46.02], [-3.15, 5.04, 46.04], [-2.16, 10.27, 45.98], [-4.19, 9.55, 46.06], [-4.96, 6.31, 45.14], [-8.42, 6.31, 44.89], [-4.31, 8.31, 44.0], [-6.62, 5.03, 44.0], [-6.63, 8.87, 43.99], [-2.0, 7.75, 44.0], [-4.82, 3.75, 43.1], [-3.67, 10.3, 42.85], [-3.16, 5.03, 41.96], [-0.86, 8.31, 41.96], [-4.45, 7.04, 41.96], [-6.48, 6.3, 41.96], [-2.66, 9.59, 41.07], [-6.11, 9.59, 40.82], [-6.62, 5.03, 39.93], [-4.31, 8.31, 39.93], [-4.32, 12.14, 39.93], [-4.3, 4.48, 39.93], [-2.51, 7.03, 39.04], [-5.97, 7.03, 38.79], [-0.86, 8.31, 37.89], [-3.16, 5.03, 37.89], [-2.15, 10.32, 37.9], [-4.18, 9.58, 37.9], [-4.96, 6.31, 37.0], [-8.42, 6.31, 36.75], [-4.31, 8.31, 35.86], [-6.62, 5.03, 35.86], [-6.63, 8.87, 35.86], [-2.0, 7.75, 35.86], [-4.82, 3.75, 34.97], [-3.67, 10.3, 34.72], [-3.16, 5.02, 33.83], [-0.86, 8.31, 33.83], [-4.45, 7.03, 33.82], [-6.48, 6.29, 33.81], [-2.66, 9.59, 32.93], [-6.1, 9.58, 32.7], [-6.61, 5.02, 31.76], [-4.32, 8.3, 31.77], [-4.3, 12.16, 31.78], [-4.32, 4.43, 31.79], [-2.49, 7.07, 30.89], [-6.01, 7.05, 30.53], [-0.84, 8.2, 29.81], [-3.13, 5.12, 29.92], [-2.06, 10.22, 29.76], [-4.14, 9.66, 29.82], [-4.86, 6.23, 28.82]], "largest_force_eV_per_A": 0.041}, "notes_on_the_results": {"warnings": ["Alone, the slab of PtP₂ has states deep in its gap, as a face that isn't fully reconstructed does. Its bare levels, the dipole and the work may therefore be far from a real surface's, and so may the line-up where the crystals hardly bond.", "The joined cell has rearranged, moving an atom of Te in HgCdTe₂ by 1.9 Å, and another search could end elsewhere.", "The crystals have begun to react or mix, and the values include that. These atoms have lost at least half of their shortest bonds to their own crystal, and are bonded to the other: 1 Te of HgCdTe₂ (from Hg to P)."]}, "run_times": ["structure search with the learned potential PET-MAD and D3 (192 atoms): 535 s on 16 vCPUs (AMD EPYC).", "r²SCAN+rVV10 potentials and edges of a bulk crystal in our DFT code, 2 runs (4 to 12 atoms): 4 s each on 16 vCPUs (AMD EPYC).", "HSE06 band edges of a bulk crystal in our DFT code, 2 runs (4 to 12 atoms): 7 to 8 s each on 16 vCPUs (AMD EPYC).", "r²SCAN+rVV10 relaxation of a slab in our DFT code, 5 runs (60 to 192 atoms): 35 to 784 s each on 16 vCPUs (AMD EPYC).", "r²SCAN+rVV10 single point of a slab in our DFT code, 5 runs (60 to 192 atoms): 61 to 467 s each on 16 vCPUs (AMD EPYC, Intel Xeon)."]}